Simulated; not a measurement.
{"formula": "Sr3BiGaO6", "space_group": "P2_1/c", "property": "elastic stiffness", "method": {"name": "r²SCAN, from the stresses under strains of about 1% with the atoms relaxed, at 0 K", "program": "dft", "known_error": "In our tests of r²SCAN on semiconductors and insulators without moments, the bulk modulus was typically 6% from the measured one (167 crystals), and the shear modulus 4%, mostly too high (57)."}, "notes": ["The constants are the independent ones, in Voigt's notation, with x along a and y in the plane of a and b.", "The first three moduli are a polycrystal's, as Hill's means of Reuss's and Voigt's bounds, and they give the sound speeds and the Debye temperature. The hydrostatic bulk modulus is a single crystal's, in the limit of zero pressure. The minimum conductivity is Cahill's estimate of what vibrations alone would carry in the same solid fully disordered, at high temperature, and isn't the crystal's.", "An elastically stable crystal can still have unstable vibrations.", "The values leave out spin–orbit coupling.", "The remaining notes are on the crystal's structure and ground state.", "With spin–orbit coupling a gap in r²SCAN is usually too narrow, so it needn't be nearer the real one than the gap without."], "caution": "The crystal's structure or ground state is in some doubt; see the notes after the results.", "values": {"bulk_modulus_GPa": 83.2, "shear_modulus_GPa": 50.3, "young_modulus_GPa": 126, "poisson_ratio": 0.25, "elastically_stable": true, "elastic_constants_GPa": {"C11": 179, "C12": 47.4, "C13": 49.1, "C22": 118, "C23": 48.4, "C33": 175, "C44": 50.7, "C55": 53.4, "C66": 42.3, "C15": 1.8, "C25": 1.5, "C35": 2.4, "C46": 3.4}, "density_g_per_cm3": 6.26, "hydrostatic_bulk_modulus_GPa": 81.7, "bulk_modulus_bounds_GPa": [81.7, 84.7], "shear_modulus_bounds_GPa": [49.5, 51.1], "universal_anisotropy_index": 0.2, "bulk_over_shear_modulus": 1.65, "young_moduli_along_x_y_z_GPa": [155, 98.0, 150], "linear_compressibilities_along_x_y_z_per_TPa": [3.15, 5.88, 3.21], "longitudinal_sound_speed_km_per_s": 4.9, "transverse_sound_speed_km_per_s": 2.84, "mean_sound_speed_km_per_s": 3.15, "debye_temperature_K": 377, "minimum_lattice_thermal_conductivity_W_per_m_K": 0.95}, "structure": {"cell": {"a": 5.327, "b": 23.717, "c": 7.536, "beta": 134.71}, "sites": [["Sr", "4e", 0.233, 0.1736, 0.2284], ["Sr", "4e", 0.236, 0.1744, 0.7297], ["Sr", "4e", 0.2543, 0.5574, 0.2625], ["Bi", "4e", 0.2573, 0.559, 0.7443], ["Ga", "4e", 0.2659, 0.7395, 0.2699], ["O", "4e", 0.1542, 0.063, 0.1478], ["O", "4e", 0.2333, 0.2492, 0.9795], ["O", "4e", 0.2621, 0.6571, 0.2655], ["O", "4e", 0.2662, 0.7494, 0.5202], ["O", "4e", 0.2817, 0.6462, 0.782], ["O", "4e", 0.3297, 0.052, 0.7435]], "relaxed_in": "r²SCAN", "starting_structure": "a guess, made by putting other elements into another crystal's structure, and relaxing or resizing it with learned potentials"}, "ground_state": {"method": "r²SCAN", "program": "dft", "energy_above_hull_meV_per_atom": 0, "magnetic_order": "none"}, "notes_on_the_results": {"notes": ["The remaining notes are on the crystal's structure and ground state.", "The ground state's band edges weren't searched for again with spin–orbit coupling, so its gap with that may be too wide.", "Without spin–orbit coupling, a wide gap in r²SCAN of an oxide of Bi is typically within about 10% of the measured edge of absorption."]}, "run_times": {"this_property": ["r²SCAN relaxation in a fixed cell for the elastic constants, 9 runs (44 atoms, 30 k-points): from 30 s (1 step) to 2.4 min (6 steps) on 16 vCPUs (Intel Xeon), summing to 14 min."]}}